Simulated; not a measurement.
{"formula": "Ag2WO2F4", "space_group": "Pbcn", "property": "band gap", "method": {"name": "HSE06, without phonons or spin–orbit coupling, but for the values that name the coupling", "program": "dft"}, "notes": ["The change that spin–orbit coupling makes to the gap is from HSE06 made self-consistent with it."], "structure": {"cell": {"a": 5.121, "b": 20.084, "c": 5.334}, "sites": [["Ag", "4c", 0, 0.0391, 0.25], ["Ag", "4c", 0, 0.7355, 0.25], ["W", "4c", 0, 0.3945, 0.25], ["O", "8d", 0.2178, 0.4489, 0.1035], ["F", "8d", 0.1973, 0.3146, 0.1029], ["F", "8d", 0.2149, 0.376, 0.5351]], "relaxed_in": "r²SCAN", "starting_structure": "a guess, made by putting other elements into another crystal's structure, and relaxing or resizing it with learned potentials"}, "values": {"band_gap_eV": 4.27, "gap_type": "direct", "valence_top_at": "Γ", "conduction_bottom_at": "Γ", "least_direct_gap_eV": 4.27, "band_gap_with_spin_orbit_eV": 4.18, "least_direct_gap_with_spin_orbit_eV": 4.18}, "ground_state": {"method": "r²SCAN", "program": "dft", "energy_above_hull_meV_per_atom": 0, "band_gap_eV": 2.86, "band_gap_with_spin_orbit_eV": 2.77, "magnetic_order": "none"}, "notes_on_the_results": {"on_the_method": {"known_error": "In our tests on 35 oxides of early transition metals to which it gave over 4 eV, HSE06's gap was always wider than the measured one, mostly an edge of absorption, by 1.0 eV on average."}}, "run_times": {"this_property": ["HSE06 single point with band energies (36 atoms, 18 k-points, bands at 9 k-points): 84 s on 16 vCPUs (AMD EPYC).", "HSE06 single point (36 atoms, 12 k-points): 28 s on 16 vCPUs (AMD EPYC).", "HSE06+SOC single point (36 atoms, 12 k-points): 2.5 min on 32 vCPUs (AMD EPYC).", "Together these used 1.8 vCPU-hours."]}}